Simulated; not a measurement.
{"property": "nucleation of a metal on a surface: a small cluster, flat against heaped", "metal": "Re", "atoms": 5, "substrate": "hydroxylated α-Al₂O₃(0001), with 15.3 bridging OH per nm²", "series": ["Re clusters on hydroxylated α-Al₂O₃(0001), with 15.3 bridging OH per nm², by the number of atoms", "Clusters of 5 atoms on hydroxylated α-Al₂O₃(0001), with 15.3 bridging OH per nm², by the metal", "Clusters of 5 Re atoms, by the substrate"], "slab": "The slab was cut from the bulk crystal, with 4 Al–O₃–Al layers, of which the lowest is held. Each outer Al was replaced by three H. Its back is bare and relaxed. Its cell has 154 atoms.", "method": "Plane-wave PAW DFT, with a dipole correction, a 2×2 k-mesh and 0.03 eV of Gaussian smearing, from which the energies are extrapolated to none. r²SCAN+rVV10 (cutoff 570 eV) chose the structures. PBEsol (510 eV) and rev-vdW-DF2 (510 eV) relaxed those again wherever they give a value, with no wider search. All are on r²SCAN+rVV10's lattice. In the DFT code each final energy had a search for lower electronic states with collinear spins, which doesn't try every magnetic order. There is no spin–orbit, zero-point or thermal term, and no vibrations were calculated. The free atom is in each method's lowest state, which needn't be the real atom's.", "search": "The learned potentials PET-MAD-S v1.6.0 and PET-OMat-S v1.0.0 (with D3) and a third one relaxed 562 random, grown and altered starts, and any that split or came within 4.3 Å of its periodic image was dropped. r²SCAN+rVV10 at 450 eV on a 1×1 k-mesh shifted off Γ began to relax 13 of their low structures, and went on with 5, of which 3 had the full settings. A potential also chose some of the relaxations' steps, but every structure here ends on DFT's own forces (at most 0.06 eV/Å, or 0.08 in the other relaxed methods).", "definitions": "A cluster is heaped if an atom sits on top of others, or stands over 1.2 Å above one and clearly further from the slab, so an upright one counts. Any other is called flat, and can be tilted, puckered or even three-dimensional. Either may be a saddle. One under which a bond of the slab has parted counts apart, as reacted. Reactions, alloying and defects weren't searched for. But for their difference, the energies are of the lower of flat and heaped, and a positive binding is a gain.", "known_errors": "This method missed our own marks against measurements. In r²SCAN+rVV10, dimers' binding on metals had a median error of 47% (0.09 eV; always guessing the measured median gives 34%), too strong in 6 of 14, with the right sign in 10 of 11 changes over 0.1 eV. Lone atoms' binding, nearly all on metals, had a median error of 26% (0.53 eV; always guessing the measured median gives 15%), too strong in 21 of 26, with the right sign in 48 of 62 changes over 0.1 eV. Whether the flat cluster of six is the lower gave the observed wetting in 50 of 59 pairs, and wrongly said 'wets' in 9 and 'does not wet' in 0, while guessing that metals alone are wetted gets 50. No nitride, silica or passivated face was among these. A search of twice the effort from another seed, on 25 random pairs of this sort, ended over 0.1 eV lower for 8 of 129 structures and as much higher for 1 (by at most 1.2 eV, or 11% of that one's binding against free atoms). It found 6 forms that the first hadn't, and missed 3. With a denser mesh (and a metal one layer thicker) or a wider sheet, the binding per atom of 12 clusters of four against free atoms moved by at most 0.09 eV (2%). Heaped less flat moved by at most 0.11 eV (10% of its mean size), but for one case whose new search missed the lowest heap, by 2.0 eV.", "doubts": ["Some of these results are doubtful; see the notes after them."], "energies_eV": {"binding per atom, against lone adatoms": {"r²SCAN+rVV10": 3.32, "PBEsol": 4.23, "rev-vdW-DF2": 3.8}, "binding of the last atom, against a lone adatom": {"r²SCAN+rVV10": 4.89, "PBEsol": 5.74, "rev-vdW-DF2": 5.15}, "energy per atom over the bulk metal": {"r²SCAN+rVV10": 3.86, "PBEsol": 3.89, "rev-vdW-DF2": 3.68}, "binding per atom, against free atoms": {"r²SCAN+rVV10": 4.1, "PBEsol": 4.9, "rev-vdW-DF2": 4.41}, "binding against two clusters, of 3 and 2 atoms": {"r²SCAN+rVV10": 6.11, "PBEsol": 6.53, "rev-vdW-DF2": 5.91}}, "agreement_on_the_sign": {"binding per atom, against lone adatoms": "all 3 methods agree"}, "forms_not_found": {"flat": "The potentials' search gave no flat structure, so DFT tried none."}, "reacted_over_the_lowest_intact_in_r²SCAN+rVV10_eV": -1.59, "structures_in_r²SCAN+rVV10": {"surface_cell_ang": [[12.58, 0.0], [-6.29, 10.89]], "heaped": {"shape": "three-dimensional", "raised_atoms": 3, "distances_between_neighbours_ang": [2.23, 2.25, 2.32, 2.34, 2.36, 2.59, 2.63, 2.66, 3.32], "each_atom's_nearest_in_the_slab_ang": ["O 2.20, O 2.34, H 2.41", "H 2.75, H 3.05", "H 2.81", "O 2.24", "H 3.34"], "heights_over_the_clean_slab's_highest_atom_but_H_ang": [1.82, 3.29, 3.52, 2.16, 3.82], "largest_move_of_a_slab_atom_but_H_ang": 0.11, "bader_charge_e": 0.07, "atoms'_Hirshfeld_moments_muB": [-0.3, 0.8, 0.8, 0.1, 1.5], "moment_of_the_cell_muB": 3.0, "highest_filled_and_lowest_empty_level_on_the_mesh_from_the_vacuum_eV": [-3.88, -3.38], "binding_within_the_cluster_lifted_off_and_frozen_eV": 16.58, "binding_of_that_frozen_cluster_to_the_slab_eV": 3.92, "distance_to_its_periodic_image_ang": 9.5, "atoms_from_its_middle_ang": ["Re 0.66 -1.10 -1.10", "Re -1.00 -1.36 0.37", "Re -1.28 0.98 0.60", "Re 0.43 1.46 -0.76", "Re 1.18 0.02 0.89"], "nearest_slab_atoms_ang": ["O -0.11 -0.44 -3.05", "O 0.70 2.20 -2.86", "O 1.53 -2.37 -2.87", "H -0.93 -2.61 -2.08", "H -1.78 1.85 -2.03", "H 2.36 -1.85 -2.97", "H 2.66 0.35 -2.08", "H -1.03 -0.10 -2.98", "H 1.46 2.83 -2.90", "O 2.58 0.21 -3.04", "H -2.83 -0.85 -2.02", "O -1.01 -2.89 -3.03", "H -0.88 4.00 -2.04", "O -1.88 1.78 -3.00", "Al 0.11 -1.93 -4.25", "Al 1.07 0.69 -3.91"]}, "reacted": {"shape": "three-dimensional", "distances_between_neighbours_ang": [2.27, 2.3, 2.31, 2.36, 2.36, 2.54, 2.58, 2.67, 2.98], "each_atom's_nearest_in_the_slab_ang": ["O 2.05, O 2.22, O 2.27", "O 2.22", "H 1.74", "H 3.23", "H 3.83"], "heights_over_the_clean_slab's_highest_atom_but_H_ang": [1.58, 2.23, 3.1, 3.43, 3.8], "slab_bonds_parted": {"H–O": 1}, "largest_move_of_a_slab_atom_but_H_ang": 0.14, "bader_charge_e": 0.97, "atoms'_Hirshfeld_moments_muB": [-0.4, -0.1, 0.3, 1.0, 0.3], "moment_of_the_cell_muB": 1.0, "highest_filled_and_lowest_empty_level_on_the_mesh_from_the_vacuum_eV": [-3.91, -3.3], "distance_to_its_periodic_image_ang": 9.7, "atoms_from_its_middle_ang": ["Re 0.89 -0.18 -1.25", "Re -1.56 0.69 -0.60", "Re -0.88 -1.29 0.27", "Re 0.26 1.44 0.61", "Re 1.28 -0.66 0.97"], "nearest_slab_atoms_ang": ["H -1.76 -2.76 -0.02", "O -0.01 -0.90 -2.94", "O 2.44 -0.52 -2.80", "O -2.03 1.03 -2.75", "O 0.93 1.46 -2.81", "H -1.49 1.84 -2.89", "H 0.18 2.02 -2.57", "H -2.37 -1.87 -1.97", "H 3.20 0.09 -2.73", "Al 1.05 -0.02 -4.19", "H -3.50 2.90 -1.94", "H 1.79 -3.22 -1.93", "H -4.54 0.87 -1.96", "Al -1.57 -0.55 -3.72"]}}, "lone_adatom": {"binding_against_the_free_atom_eV": {"r²SCAN+rVV10": 0.78, "PBEsol": 0.67, "rev-vdW-DF2": 0.6}, "in_r²SCAN+rVV10": {"each_atom's_nearest_in_the_slab_ang": ["O 2.32"], "heights_over_the_clean_slab's_highest_atom_but_H_ang": [2.3], "largest_move_of_a_slab_atom_but_H_ang": 0.06, "bader_charge_e": 0.03, "atoms'_Hirshfeld_moments_muB": [4.8], "moment_of_the_cell_muB": 5.0, "highest_filled_and_lowest_empty_level_on_the_mesh_from_the_vacuum_eV": [-4.26, -2.43]}}, "free_atom's_unpaired_electrons": {"r²SCAN+rVV10": 5.0, "PBEsol": 5.0, "rev-vdW-DF2": 5.0, "HSE06+D3(BJ)": 5.0}, "bulk_metal_cohesive_energy_eV": {"r²SCAN+rVV10": 7.96, "PBEsol": 8.79, "rev-vdW-DF2": 8.08}, "clean_slab_in_r²SCAN+rVV10": {"band_edges_from_the_vacuum_on_a_3x3_mesh_through_Gamma_eV": [-5.57, -0.57]}, "other_runs": "Those of the lone adatom, the clean slab and the other references are in this pair's record of two atoms, and each smaller cluster's in its own.", "notes_on_the_results": {"doubts": ["With 5 Re a reacted structure lies lower in r²SCAN+rVV10, so the intact ones that the energies use are only metastable.", "The program questioned the state or energy of the lone adatom in HSE06+D3(BJ) (dispersion_reference_change)."]}, "run_times": ["relaxations with a learned potential, and not DFT, 4 runs (159 atoms): 2 to 19 s each on one shared H100.", "search for a cluster's structures on the learned potential PET-MAD-S v1.6.0 (159 atoms): 1,640 s on 8 vCPUs (AMD EPYC).", "search for a cluster's structures on the learned potential PET-OMat-S v1.0.0 (159 atoms): 2,167 s on 8 vCPUs (Intel Xeon).", "r²SCAN+rVV10 points of a first look at a cluster, in the DFT code, 6 runs (159 atoms): 313 to 631 s each on 8 vCPUs (AMD EPYC, AMD EPYC 9755).", "r²SCAN+rVV10 points of a first look at a cluster (first steps chosen on PET-MAD-S v1.6.0, corrected to them), in the DFT code, 4 runs (159 atoms): 509 to 1,064 s each on 8 vCPUs (AMD EPYC, AMD EPYC 9755, Intel Xeon).", "r²SCAN+rVV10 points of a first look at a cluster (first steps chosen on PET-OMat-S v1.0.0, corrected to them), in the DFT code, 3 runs (159 atoms): 488 to 695 s each on 8 vCPUs (AMD EPYC, AMD EPYC 9755).", "r²SCAN+rVV10 points that relax a cluster, in the DFT code, 3 runs (159 atoms): 462 to 700 s each on 8 vCPUs (AMD EPYC, Intel Xeon).", "r²SCAN+rVV10 points that relax a cluster (first steps chosen on PET-MAD-S v1.6.0, corrected to them), in the DFT code, 2 runs (159 atoms): 479 to 678 s each on 8 vCPUs (AMD EPYC).", "r²SCAN+rVV10 points that relax a cluster, with the search for lower states, in the DFT code, 2 runs (159 atoms): 922 to 6,027 s each on 16 vCPUs (Intel Xeon).", "r²SCAN+rVV10 points that relax a cluster, with the search for lower states (first steps chosen on PET-MAD-S v1.6.0, corrected to them), in the DFT code (159 atoms): 4,499 s on 16 vCPUs (AMD EPYC).", "PBEsol points that relax a cluster, with the search for lower states, in the DFT code (159 atoms): 759 s on 16 vCPUs (Intel Xeon).", "rev-vdW-DF2 points that relax a cluster, with the search for lower states, in the DFT code (159 atoms): 588 s on 16 vCPUs (AMD EPYC).", "r²SCAN+rVV10 single points of a cluster lifted off its slab, with the search for lower states, in the DFT code (5 atoms): 1,070 s on 8 vCPUs (Intel Xeon)."]}